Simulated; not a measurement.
{"material": "Pm-3m AuZn(110) on P2₁/m HfSe₃(001)", "family": "metals on semiconductors and insulators", "design": {"substrate": "HfSe3", "film": "AuZn", "fit": 1}, "method": "One abrupt interface between two stoichiometric slabs in vacuum, at 0 K, with the film strained to the substrate. Indices are on the axes of each space group's standard setting. Each crystal was relaxed beforehand in r²SCAN+rVV10 in VASP. The learned potential PET-MAD ranked its faces and endings, and with D3 chose the arrangement, and but for magnetic metals and some other magnets set the film's thinning and inner displacements and each slab's far face, which DFT holds as they are. r²SCAN+rVV10 in our DFT code (PAW, 480 eV, dipole correction) relaxed up to 6 Å on each side of the interface, and the same atoms of each slab alone, for up to three pairs of endings. The values are those of the pair with the highest work of separation less the cost of its two cuts, which is the potential's less what the bare slabs gain in DFT. Band edges are those of the unstrained bulk crystals in HSE06, plus any spin–orbit shift from r²SCAN in VASP, lined up by the atoms' potentials in each slab's middle, and followed to the interface along any field there.", "check_against_measurements": {"summary": "The barriers were compared with published measurements on 249 pairs, whatever face was measured and with a pair's two barriers related by its measured gap, and were 0.45 eV off for electrons and 0.53 for holes (root mean square), with the largest misses on wide gaps. Their differences between two substrates under one metal beat predicting none, though for electrons only narrowly without the gaps of over 5 eV, but those between two metals on one substrate didn't: they were 0.44 eV off against 0.38, though 70% of those measured at 0.2 eV or more had the right sign. The works were compared with those of 62 pairs, mostly from liquid drops on ceramics or glass and then raised by 28% (the median by which the solid metals' calculated surface energies exceed their liquids' measured surface tensions), and were 0.76 J/m² too high on average, most of all on nitrides, SiC and diamond, and their differences were worse than predicting none (1.04 against 0.54 J/m²). The dipole is unchecked. Where two metals' barriers were calculated to differ by 0.65 eV or more, the measured difference was typically a third of that, so a ranking of metals is the calculation's, and may not hold in real contacts. The 25 electron barriers that were calculated at 0.6 eV or less, with 1.5 eV or more for holes, were 0.5 eV too low on average. About a fifth of the library was added after this comparison: most of its magnets, ordered alloys and semimetals, every crystal of over 24 atoms, and those with Pr, Nd or a noble gas. Eleven electron barriers with those metals, seven of them Cr's, were then 0.77 eV off, or 0.43 without Cr on BN, which was 2.2 eV too low. Three more were stopped unfinished.", "properties": {"electron barrier": {"bar": "missed, with an error in a change of substrate of 0.63 eV, against a bar of 0.40 and 1.31 for predicting no change", "least_change_taken_as_resolved": "0.65 eV"}, "hole barrier": {"bar": "missed, with an error in a change of substrate of 0.80 eV, against a bar of 0.40 and 1.71 for predicting no change", "least_change_taken_as_resolved": "0.8 eV"}}, "failed": {"a barrier's change between two metals on one substrate": "an error of 0.44 eV, against a bar of 0.40 and 0.38 for predicting no change", "work of separation": "an error in a change of 1.04 J/m², against a bar of 0.45 and 0.54 for predicting no change"}}, "warnings": ["Nothing tests how far the two crystals would react in time, or whether this interface could be grown. Other faces, endings or oxygen contents can give very different values."], "caution": "Some of these results are doubtful; see the notes after them.", "substrate": {"formula": "HfSe3", "space_group": "P2_1/m", "lattice_lengths_A": [5.377, 3.723, 9.495], "face": "(001)", "cells_in_the_ending": 1, "outer_planes_before_relaxing": "Se₂, Hf at 1.6 Å, Se at 2.6 Å", "on_the_relaxed_bare_face": "each element's outermost atom lies at a depth of 0.0 Å for Se and 1.6 Å for Hf", "hse06_gap_eV": 0.83, "r2scan_rvv10_gap_without_spin_orbit_coupling_eV": 0.45, "spin_orbit_coupling_included": true, "bare_ionisation_energy_eV": 5.64, "bare_electron_affinity_eV": 4.81}, "film": {"formula": "AuZn", "space_group": "Pm-3m", "lattice_lengths_A": [3.14, 3.14, 3.14], "face": "(110)", "cells_in_the_ending": 1, "outer_planes_before_relaxing": "AuZn, AuZn at 2.2 Å", "on_the_relaxed_bare_face": "each element's outermost atom lies at a depth of 0.0 Å for Zn and 0.1 Å for Au", "note": "The lattice lengths are the unstrained crystal's, and the bare levels the strained film's.", "bare_work_function_eV": 4.93}, "fit": "3 cells of AuZn(110) on 2 of HfSe₃(001), with [1-11] along [100], in 40.0 Å² and 84 atoms; the film is strained by −1.1% and −3.2% in the plane and +2.7% along its normal", "values": {"electron_barrier_eV": 0.2, "hole_barrier_eV": 0.62, "work_of_separation_J_per_m2": 0.71, "shortest_distance_across_A": 2.55, "interface_dipole_eV": -0.09}, "standard_errors": {"electron_barrier_eV": 0.2, "hole_barrier_eV": 0.2, "interface_dipole_eV": 0.2}, "definitions": {"electron_barrier_eV": "The substrate's conduction edge less the Fermi level.", "hole_barrier_eV": "The Fermi level less the substrate's valence edge.", "work_of_separation_J_per_m2": "The energy to part the interface into two relaxed slabs, with the film still strained.", "shortest_distance_across_A": "The shortest distance between an atom of the substrate and one of the film.", "interface_dipole_eV": "How far joining raises the film's levels against the substrate's, from where a common vacuum level puts them.", "standard_errors": "Rough allowances for tied endings, a field in a slab, charge in r²SCAN's bands or a semimetal's gap on the k-mesh. They aren't statistical, and leave out the method's own error."}, "search": ["the learned potential PET-MAD, with D3's dispersion, relaxed 32 placings, and has a work of separation of 0.75 J/m² for this one", "HfSe₃ ends, before relaxing and in one cell of its face, in Se₂, Hf at 1.6 Å, Se at 2.6 Å", "AuZn ends, before relaxing and in one cell of its face, in AuZn, AuZn at 2.2 Å"], "other_endings": [], "bonding": "shortest distance across 2.55 Å (Zn–Se, the film's atom first); contacts within 1.17 times their covalent radii and 0.7 Å of both atoms' shortest: Zn–Se 5.0 per nm² at 2.55 Å, Au–Se 5.0 per nm² at 2.72 Å", "structure": {"cell_A": [[0.0, 5.377, 0.0], [-7.446, 0.0, 0.0], [0.0, 0.0, 53.76]], "symbols": "Se Se Hf Se Se Hf Se Se Se Se Hf Se Se Hf Se Se Se Se Hf Se Se Hf Se Se Se Se Hf Se Se Hf Se Se Se Se Hf Se Se Hf Se Se Se Se Hf Se Se Hf Se Se Au Zn Au Zn Au Zn Au Zn Au Zn Au Zn Au Zn Au Zn Au Zn Au Zn Au Zn Au Zn Au Zn Au Zn Au Zn Au Zn Au Zn Au Zn", "substrate_atoms": 48, "positions_from_the_learned_potential_A": [[-2.79, 5.16, 7.27], [-2.8, 2.14, 7.29], [-0.93, 0.96, 8.89], [-0.93, 3.65, 9.88], [-2.79, 0.96, 10.86], [-2.79, 3.65, 11.85], [-0.93, 2.45, 13.45], [-0.93, 4.82, 13.48], [-2.79, 1.01, 16.69], [-2.79, 3.38, 16.72], [-0.93, 2.18, 18.32], [-0.93, 4.88, 19.3], [-2.79, 2.18, 20.29], [-2.79, 4.88, 21.26], [-0.93, 3.68, 22.86], [-0.93, 0.67, 22.89], [-2.79, 2.24, 26.1], [-2.79, 4.61, 26.14], [-0.93, 3.42, 27.73], [-0.91, 0.72, 28.75], [-2.79, 3.41, 29.67], [-2.79, 0.73, 30.69], [-0.96, 4.76, 32.25], [-0.97, 2.06, 32.24], [-6.51, 5.16, 7.27], [-6.52, 2.14, 7.29], [-4.66, 0.96, 8.89], [-4.65, 3.65, 9.88], [-6.52, 0.96, 10.86], [-6.52, 3.65, 11.85], [-4.65, 2.45, 13.45], [-4.65, 4.82, 13.48], [-6.52, 1.01, 16.69], [-6.52, 3.38, 16.72], [-4.65, 2.18, 18.32], [-4.65, 4.88, 19.3], [-6.52, 2.18, 20.29], [-6.52, 4.88, 21.26], [-4.65, 3.68, 22.86], [-4.65, 0.67, 22.89], [-6.52, 2.24, 26.1], [-6.52, 4.61, 26.14], [-4.65, 3.42, 27.73], [-4.67, 0.73, 28.74], [-6.52, 3.41, 29.71], [-6.51, 0.73, 30.75], [-4.61, 4.76, 32.23], [-4.63, 2.06, 32.25], [-5.27, 2.5, 46.38], [-0.31, 1.6, 46.49], [-6.52, 0.71, 44.08], [-6.52, 3.4, 44.13], [-5.27, 2.5, 41.84], [-0.31, 1.6, 41.84], [-6.52, 0.7, 39.6], [-6.52, 3.39, 39.6], [-5.22, 2.42, 37.41], [-0.35, 1.7, 37.39], [-6.51, 0.72, 35.28], [-6.51, 3.4, 35.21], [-0.31, 4.29, 46.38], [-2.79, 3.39, 46.49], [-1.55, 2.5, 44.08], [-1.55, 5.19, 44.13], [-0.31, 4.29, 41.84], [-2.79, 3.39, 41.84], [-1.58, 2.59, 39.57], [-1.61, 5.28, 39.57], [-0.37, 4.38, 37.4], [-2.8, 3.41, 37.14], [-1.54, 2.32, 35.04], [-1.44, 4.99, 34.79], [-2.79, 0.7, 46.38], [-5.27, 5.19, 46.49], [-4.04, 4.29, 44.08], [-4.03, 1.6, 44.13], [-2.79, 0.71, 41.84], [-5.27, 5.19, 41.84], [-4.02, 4.21, 39.58], [-3.99, 1.51, 39.58], [-2.8, 0.72, 37.17], [-5.24, 5.09, 37.39], [-4.03, 4.49, 35.02], [-4.13, 1.82, 34.79]], "relaxed_positions_A": [[-2.79, 5.16, 7.27], [-2.8, 2.14, 7.29], [-0.93, 0.96, 8.89], [-0.93, 3.65, 9.88], [-2.79, 0.96, 10.86], [-2.79, 3.65, 11.85], [-0.93, 2.45, 13.45], [-0.93, 4.82, 13.48], [-2.79, 1.01, 16.69], [-2.79, 3.38, 16.72], [-0.93, 2.18, 18.32], [-0.93, 4.88, 19.3], [-2.79, 2.18, 20.29], [-2.79, 4.88, 21.26], [-0.93, 3.68, 22.86], [-0.93, 0.67, 22.89], [-2.79, 2.24, 26.1], [-2.79, 4.61, 26.14], [-0.93, 3.42, 27.73], [-0.91, 0.73, 28.76], [-2.79, 3.41, 29.67], [-2.79, 0.73, 30.72], [-0.95, 4.77, 32.23], [-0.97, 2.1, 32.24], [-6.51, 5.16, 7.27], [-6.52, 2.14, 7.29], [-4.66, 0.96, 8.89], [-4.65, 3.65, 9.88], [-6.52, 0.96, 10.86], [-6.52, 3.65, 11.85], [-4.65, 2.45, 13.45], [-4.65, 4.82, 13.48], [-6.52, 1.01, 16.69], [-6.52, 3.38, 16.72], [-4.65, 2.18, 18.32], [-4.65, 4.88, 19.3], [-6.52, 2.18, 20.29], [-6.52, 4.88, 21.26], [-4.65, 3.68, 22.86], [-4.65, 0.67, 22.89], [-6.52, 2.24, 26.1], [-6.52, 4.61, 26.14], [-4.65, 3.42, 27.73], [-4.67, 0.72, 28.76], [-6.52, 3.41, 29.71], [-6.51, 0.72, 30.77], [-4.61, 4.73, 32.24], [-4.63, 2.05, 32.23], [-5.27, 2.5, 46.36], [-0.31, 1.6, 46.48], [-6.52, 0.71, 44.07], [-6.52, 3.4, 44.11], [-5.28, 2.5, 41.83], [-0.31, 1.6, 41.83], [-6.52, 0.71, 39.59], [-6.52, 3.4, 39.57], [-5.23, 2.4, 37.4], [-0.39, 1.74, 37.37], [-6.51, 0.71, 35.36], [-6.51, 3.4, 35.17], [-0.31, 4.29, 46.36], [-2.79, 3.4, 46.48], [-1.55, 2.5, 44.07], [-1.55, 5.19, 44.11], [-0.31, 4.29, 41.83], [-2.79, 3.4, 41.83], [-1.57, 2.63, 39.54], [-1.64, 5.34, 39.49], [-0.35, 4.39, 37.39], [-2.8, 3.4, 37.03], [-1.51, 2.3, 34.91], [-1.4, 4.95, 34.73], [-2.79, 0.71, 46.36], [-5.27, 5.19, 46.48], [-4.04, 4.29, 44.07], [-4.03, 1.61, 44.11], [-2.79, 0.71, 41.83], [-5.28, 5.19, 41.83], [-4.02, 4.16, 39.54], [-3.95, 1.45, 39.49], [-2.79, 0.71, 36.92], [-5.19, 5.06, 37.36], [-4.07, 4.51, 34.9], [-4.18, 1.86, 34.73]], "largest_force_eV_per_A": 0.035}, "notes_on_the_results": {"known_limit": "Against measurements of liquid metals on crystals with a gap, this method's works of separation did worse than predicting no change. They are those of ideal, clean faces, and can be many times the measured ones, above all on diamond, SiC and nitrides. ", "warnings": ["The Fermi level has reached r²SCAN's own conduction band, whose carriers hold it back, so the barriers are less sure. The edges are read just behind the relaxed atoms."]}, "run_times": ["structure search with the learned potential PET-MAD and D3 (84 atoms): 90 s on 16 vCPUs (AMD EPYC).", "r²SCAN+rVV10 potentials and edges of a bulk crystal in our DFT code (8 atoms): 6 s on 16 vCPUs (AMD EPYC).", "HSE06 band edges of a bulk crystal in our DFT code (8 atoms): 15 s on 16 vCPUs (AMD EPYC).", "r²SCAN+rVV10 relaxation of a slab in our DFT code, 3 runs (36 to 84 atoms): 24 to 267 s each on 16 vCPUs (AMD EPYC).", "r²SCAN+rVV10 single point of a slab in our DFT code, 3 runs (36 to 84 atoms): 46 to 275 s each on 16 vCPUs (AMD EPYC)."]}